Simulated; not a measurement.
{"property": "local vibrational modes of a defect", "host": "α-Al₂O₃", "formula": "Al2O3", "defect": "C on a site of Al paired with Si on a site of Al", "symbol": "C_Al–Si_Al", "charge": "-1", "space_group_of_the_host": "R-3c", "series": ["Local modes of C on a site of Al paired with another defect, in α-Al₂O₃", "Local modes of C_Al–Si_Al in α-Al₂O₃, by charge", "Local modes of C_Al–Si_Al(-1) across hosts"], "method": "Every value is calculated by DFT, and not measured, in the plane-wave PAW program VASP 6.6.1, and is in the meta-GGA r²SCAN unless it's under another method's name. The cell has 80 sites, on the lattice of r²SCAN in our DFT code, with one mean-value k-point, a cutoff of 500 eV and the PAW files Al, C_GW_new, O_GW_new and Si. Its charge has a uniform background, and its forces no correction for that. Each run began with a rough one in PBEsol, from neutral atoms, whose mismatch in charge can set off a BRMIX warning there. The form and spin that it starts from were the lowest at this charge in HSE06, in a search of many sites, shapes and spins in our DFT code, on an earlier build, in which this charge is stable for some Fermi levels. That leaves out states whose carrier spreads into the host's bands. Such a search misses a lower form in about 4% of cases. r²SCAN relaxed that start, and moved each light atom (C#1 and Si#2) by ±0.02 Å along three axes. The other force constants began as the perfect supercell's in r²SCAN, with guessed springs for new bonds. Those that a local mode needs were then calculated, by further moves along it, until at least 95% of it lay along calculated moves. That analysis is by our own code. To compare methods, the screened hybrid HSE06 and the GGAs PBEsol and RPBE were each set to relax the defect in that cell, and to move it there along the highest of those modes, up to three (only the highest of a degenerate set), allowing for a small change in their shape. All keep that one lattice. Each method's own would change its values. There is no dispersion term, spin–orbit coupling, temperature or zero-point expansion of the lattice.", "lab_check": "For modes of heavier atoms, r²SCAN passed a check against 45 measured lines in semiconductors, with none in an oxide. It found no mode for one. Its harmonic values of the rest were 2.0% off on average and 9% at worst, and its changes between defects in one host were 8% off, with the right sign in 269 of the 270 that were over 3%. HSE06 was about 2% off, and PBEsol and RPBE 3 to 4% too low. Over both H and heavier atoms, 45 isotope shifts were 4.6% off. Most of the measured lines were read in abstracts, reviews and tables, and no mode in a gap of the host's bands was among them.", "known_error": "In 95 defects in oxides, nitrides and other crystals with wide gaps, a cell of about twice this size changed local modes by 0.5% on average and 2.6% at most, but for one that relaxed otherwise. A 2×2×2 k-mesh changed those of about 120 defects by 0.2% on average and 3% at most. Harder PAW files at 950 eV changed 115 defects' modes by 0.5% on average and 7% at most. Moving every atom changed three defects' by at most 0.2%. A mode near a band's edge can count as local in one cell and not in another, and one can be missed if it's weakly localised, above all in a gap, or if it lies mostly on a displaced neighbour. Under 1,000 cm⁻¹ HSE06's values, which come from its forces, are now and then rough. ", "definitions": "A local mode here lies outside the perfect crystal's phonon bands (over 1% above their top, or in a gap and 2.5% clear of them), and has at least 30% of its kinetic energy on the light atoms and their neighbours. The defect's other atoms may have modes of their own, which are given apart, and only where they were calculated and lie over 2% above the bands. The point group is that of the atoms within about 3 Å of the defect, to 0.05 Å. Modes that it makes degenerate are given as one, at their mean, since the cell's shape and its k-points can split them, and can lower the point group too. Wavenumbers are harmonic unless they're called anharmonic, and are for each element's commonest isotope. Whether a mode shows in infrared absorption or Raman scattering isn't calculated. A light atom's force constants and own wavenumbers are with every other atom held, along its three principal axes, and aren't lines of a spectrum. Its quartiles are those of the wavenumbers among which its kinetic energy along that axis is shared once all atoms move. Inside the host's bands these are rough, since they rest mostly on the perfect crystal's force constants, and are no sharp lines. A small v is a vacancy.", "notes": ["In the search this charge was stable over less than 0.15 eV of Fermi levels in HSE06, so it may not occur in equilibrium."], "structure_in_r²SCAN": {"shape": "One C lies 0.74 Å from a 6-fold site of Al, with 2 O at 1.42 to 1.45 Å and 1 Si at 1.78 Å. One Si lies between the sites, with 3 O at 1.60 to 1.63 Å and 1 C at 1.78 Å. A 6-fold site of Al is empty, 3.34 Å from the C and 1.57 Å from the Si. Those two atoms are 1.78 Å apart.", "point_group": "C1", "atoms_Å": {"C#1": "0.000 0.000 0.000", "Si#2": "0.121 0.290 -1.755", "O#3": "0.837 -1.117 0.264", "O#4": "-1.425 0.020 0.272", "O#5": "-0.623 1.681 -2.041", "O#6": "1.702 0.231 -2.057", "O#7": "-0.728 -1.055 -2.120"}, "largest_force_left_eV/Å": 0.006}, "electrons_in_r²SCAN": {"net_spin_μB": 1, "moments_in_the_atoms'_spheres_μB": {"C#1": 0.52, "O#3": 0.06}, "least_gap_within_one_spin_at_the_k_point_eV": 4.8, "energies_of_other_net_spins_above_it_unrelaxed_eV": {"3 μB": 6.78}}, "top_of_the_host's_phonon_bands_in_r²SCAN": "877 cm⁻¹, from the force constants of a perfect cell of 190 sites. Those lack the long-range field of the longest longitudinal optical waves, which may lie higher, or in a gap. Without that field a gap among the optical bands can also close, and a mode in it then isn't listed.", "local_modes": [{"r²SCAN_wavenumber_cm⁻¹": 1173, "degeneracy": 1, "lies": "34% above the host's phonon bands", "shares_of_its_kinetic_energy": {"C#1": 0.68, "O#3": 0.13, "Si#2": 0.1, "O#4": 0.07}, "moves_for_a_longest_of_1": {"C#1": "-0.15 -0.54 0.83", "Si#2": "0.02 0.04 -0.24", "O#3": "-0.07 0.34 -0.17", "O#4": "0.21 0.12 -0.13", "O#5": "0.05 -0.06 0.04", "O#6": "-0.07 0.00 0.03"}, "changes_of_bonds_with_those_moves": {"C#1–O#3": -0.83, "C#1–O#4": -0.52, "C#1–Si#2": 1.16, "Si#2–O#5": -0.15, "Si#2–O#6": -0.14}, "direction_of_C#1's_move": "34° from the c axis", "isotopes_in_r²SCAN": [{"change": "¹³C in place of ¹²C at C#1", "wavenumber_cm⁻¹": 1142, "shift_cm⁻¹": -30.8}, {"change": "³⁰Si in place of ²⁸Si at Si#2", "wavenumber_cm⁻¹": 1169, "shift_cm⁻¹": -3.7}], "by_method_cm⁻¹": {"r²SCAN": 1173, "HSE06": 1207, "PBEsol": 1145, "RPBE": 1141}, "methods'_range_as_%_of_their_mean": 5.7}, {"r²SCAN_wavenumber_cm⁻¹": 1056, "degeneracy": 1, "lies": "20% above the host's phonon bands", "shares_of_its_kinetic_energy": {"Si#2": 0.39, "O#5": 0.33, "O#6": 0.18, "C#1": 0.03}, "moves_for_a_longest_of_1": {"C#1": "0.28 -0.18 -0.05", "Si#2": "0.63 -0.53 0.04", "O#3": "-0.10 0.14 -0.05", "O#4": "-0.12 0.01 0.04", "O#5": "-0.52 0.82 -0.23", "O#6": "-0.71 0.05 0.14", "O#7": "-0.02 0.12 0.05"}, "changes_of_bonds_with_those_moves": {"C#1–O#3": -0.48, "C#1–O#4": 0.41, "C#1–Si#2": -0.11, "Si#2–O#5": 1.75, "Si#2–O#6": -1.36, "Si#2–O#7": -0.2}, "direction_of_Si#2's_move": "87° from the c axis", "isotopes_in_r²SCAN": [{"change": "¹³C in place of ¹²C at C#1", "wavenumber_cm⁻¹": 1055, "shift_cm⁻¹": -1.0}, {"change": "³⁰Si in place of ²⁸Si at Si#2", "wavenumber_cm⁻¹": 1043, "shift_cm⁻¹": -13.7}], "by_method_cm⁻¹": {"r²SCAN": 1056, "HSE06": 1069, "PBEsol": 1037, "RPBE": 1044}, "methods'_range_as_%_of_their_mean": 3.0}, {"r²SCAN_wavenumber_cm⁻¹": 1012, "degeneracy": 1, "lies": "15% above the host's phonon bands", "shares_of_its_kinetic_energy": {"Si#2": 0.36, "O#7": 0.24, "O#6": 0.22, "O#5": 0.09}, "moves_for_a_longest_of_1": {"C#1": "0.16 0.26 0.03", "Si#2": "0.61 0.70 -0.09", "O#3": "-0.01 -0.13 0.05", "O#4": "-0.11 -0.09 0.05", "O#5": "0.25 -0.55 0.12", "O#6": "-0.94 -0.06 0.23", "O#7": "-0.46 -0.83 -0.31"}, "changes_of_bonds_with_those_moves": {"C#1–O#3": 0.22, "C#1–O#4": 0.26, "C#1–Si#2": 0.23, "Si#2–O#5": -0.95, "Si#2–O#6": -1.56, "Si#2–O#7": 1.86}, "direction_of_Si#2's_move": "84° from the c axis", "isotopes_in_r²SCAN": [{"change": "³⁰Si in place of ²⁸Si at Si#2", "wavenumber_cm⁻¹": 1000, "shift_cm⁻¹": -12.0}], "by_method_cm⁻¹": {"r²SCAN": 1012, "HSE06": 1018, "PBEsol": 990, "RPBE": 999}, "methods'_range_as_%_of_their_mean": 2.7}, {"r²SCAN_wavenumber_cm⁻¹": 946, "degeneracy": 1, "lies": "8% above the host's phonon bands", "shares_of_its_kinetic_energy": {"C#1": 0.46, "O#3": 0.17, "O#4": 0.13, "Si#2": 0.02}, "moves_for_a_longest_of_1": {"C#1": "0.89 -0.41 -0.19", "Si#2": "-0.09 0.08 0.08", "O#3": "-0.29 0.42 -0.16", "O#4": "-0.43 -0.04 0.17", "O#5": "0.07 -0.15 0.01", "O#6": "0.17 0.02 -0.04", "O#7": "-0.06 -0.03 0.01"}, "changes_of_bonds_with_those_moves": {"C#1–O#3": -1.35, "C#1–O#4": 1.37, "C#1–Si#2": -0.25, "Si#2–O#5": -0.27, "Si#2–O#6": 0.28}, "direction_of_C#1's_move": "79° from the c axis", "isotopes_in_r²SCAN": [{"change": "¹³C in place of ¹²C at C#1", "wavenumber_cm⁻¹": 929, "shift_cm⁻¹": -16.4}, {"change": "³⁰Si in place of ²⁸Si at Si#2", "wavenumber_cm⁻¹": 945, "shift_cm⁻¹": -0.8}]}, {"r²SCAN_wavenumber_cm⁻¹": 911, "degeneracy": 1, "lies": "4% above the host's phonon bands, but so near them that the longest longitudinal optical waves, which the cell lacks, may reach it", "motion": "It's mostly a motion of other atoms, with under a tenth of its kinetic energy on C#1 and Si#2.", "shares_of_its_kinetic_energy": {"O#7": 0.37, "O#6": 0.19, "O#5": 0.18, "Si#2": 0.04, "C#1": 0.03}, "moves_for_a_longest_of_1": {"C#1": "-0.05 -0.06 0.32", "Si#2": "0.03 0.10 0.21", "O#4": "0.02 0.03 -0.04", "O#5": "-0.38 0.55 -0.20", "O#6": "0.70 -0.01 -0.17", "O#7": "-0.36 -0.85 -0.38"}, "changes_of_bonds_with_those_moves": {"C#1–O#4": -0.13, "C#1–Si#2": 0.14, "Si#2–O#5": 0.66, "Si#2–O#6": 0.73, "Si#2–O#7": 1.12}, "isotopes_in_r²SCAN": [{"change": "¹³C in place of ¹²C at C#1", "wavenumber_cm⁻¹": 910, "shift_cm⁻¹": -1.2}, {"change": "³⁰Si in place of ²⁸Si at Si#2", "wavenumber_cm⁻¹": 910, "shift_cm⁻¹": -1.1}]}], "light_atoms_in_r²SCAN": [{"atom": "C#1", "neighbours_Å": {"O#3": 1.42, "O#4": 1.45, "Si#2": 1.783}, "principal_axes": [{"axis": "-0.17 -0.50 0.85", "force_constant_eV/Å²": 45.8, "own_wavenumber_cm⁻¹": 1018, "quartiles_cm⁻¹": [770, 1170, 1170]}, {"axis": "0.89 -0.46 -0.09", "force_constant_eV/Å²": 25.7, "own_wavenumber_cm⁻¹": 762, "quartiles_cm⁻¹": [450, 800, 950]}, {"axis": "0.43 0.74 0.52", "force_constant_eV/Å²": 17.8, "own_wavenumber_cm⁻¹": 636, "quartiles_cm⁻¹": [510, 630, 730]}]}, {"atom": "Si#2", "neighbours_Å": {"O#5": 1.603, "O#6": 1.611, "O#7": 1.632, "C#1": 1.783}, "principal_axes": [{"axis": "-0.79 0.62 -0.05", "force_constant_eV/Å²": 58.3, "own_wavenumber_cm⁻¹": 753, "quartiles_cm⁻¹": [370, 570, 1060]}, {"axis": "-0.60 -0.75 0.28", "force_constant_eV/Å²": 52.6, "own_wavenumber_cm⁻¹": 715, "quartiles_cm⁻¹": [340, 560, 1010]}, {"axis": "0.13 0.25 0.96", "force_constant_eV/Å²": 33.2, "own_wavenumber_cm⁻¹": 568, "quartiles_cm⁻¹": [220, 330, 760]}]}], "bonds_by_method_Å": {"mean from C#1 to O#3 and O#4": {"r²SCAN": 1.435, "HSE06": 1.416, "PBEsol": 1.43, "RPBE": 1.441}, "mean from Si#2 to O#5, O#6 and O#7": {"r²SCAN": 1.615, "HSE06": 1.614, "PBEsol": 1.624, "RPBE": 1.623}}, "host_crystal": {"primitive_cell_Å": ["-4.7596 0.0000 0.0000", "2.3798 -4.1219 0.0000", "-2.3798 1.3740 4.3321"], "supercell_matrices": {"80 sites": [[-2, -2, 0], [-2, 0, 0], [0, 0, -2]]}}, "run_times": ["r²SCAN relaxation, force constants and local modes, in VASP, in the small cell (80 atoms): 3,471 s on 16 vCPUs (AMD EPYC).", "HSE06 relaxation and displacements, in VASP, in the small cell (80 atoms): 2,669 s on 32 vCPUs (AMD EPYC).", "PBEsol relaxation and displacements, in VASP, in the small cell (80 atoms): 666 s on 16 vCPUs (AMD EPYC).", "RPBE relaxation and displacements, in VASP, in the small cell (80 atoms): 760 s on 16 vCPUs (Intel Xeon).", "r²SCAN single point at another spin, in VASP, in the small cell (80 atoms): 106 s on 16 vCPUs (AMD EPYC)."]}